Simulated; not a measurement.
{"property": "segregation of a dopant, solute or vacancy to a planar fault", "host": "HfN", "host_structure": "rock-salt", "fault": "coherent twin boundary through the cations on (1 1 1)", "guest": "Pd on a site of Hf", "series": ["Guests on sites of Hf at the coherent twin boundary through the cations on (1 1 1) in rock-salt HfN"], "definition": "A segregation energy is that of the cell with the guest at a site, less that with it at the reference, 7.9 Å from the fault's middle. A negative one means that the fault binds the guest. The crystal is mirrored across the boundary.", "method": "r²SCAN, with plane waves and PAW, in a fixed periodic cell of 252 sites, in which the faults lie 18 Å apart and the guest 9.6 Å from its images. The learned potential PET-MAD, which knows no charge, relaxed 12 starts, with the guest or its neighbours pushed off each site. r²SCAN relaxed every atom, from each ideal site and from a form off it, keeping each start's symmetry. The plane waves faded out smoothly about a cutoff of 510 eV, with Gaussian smearing of 0.2 eV, and energies are taken to zero width. It was relaxed on 3×3×1 k-points, and its energy is on 8×8×2. The DFT code's search for lower electronic states ran on each final structure, on the coarser mesh, and included magnetic ones. PBEsol and RPBE repeated the main sites as single points on r²SCAN's structures, at 480 and 480 eV. The structures were scaled by 0.995 for PBEsol and 1.011 for RPBE, which brings the pure host to that functional's own volume. There is no spin–orbit coupling, and no vibration or temperature. Neighbours are listed out to 2.76 Å, or to 1.22 times the nearest one's distance if that is more. The guest was also pushed 0.3 Å and relaxed again, at the twin's own site along the normal and both ways in the plane, and at the farthest site along the normal.", "known_errors": "These segregation energies haven't been checked against measurements. Wider or longer cells, or denser k-meshes, moved the energies of ten substitutional solutes in nonmagnetic elemental metals by 0.005 eV (5%) on average, and at most by 0.02. Larger cells weren't tried in compounds. A search with three times the starts and no symmetry changed one of 13 cases drawn at random, none of them an interstitial, by over 0.01 eV. That was Ni in TiN, by 0.06, which can leave its site in several directions. A metal's expansion is an estimate, corrected by the finer mesh's stress and a guessed stiffness, and can differ by 0.05 Å from its relaxed structure's.", "doubts": ["Some of these results are doubtful; see the notes after them."], "segregation_energy_on_the_site_nearest_the_fault's_middle_eV": {"r2SCAN": 0.541, "PBEsol": 0.162, "RPBE": 0.307}, "agreement": "The methods agree on the sign. They span 0.379, or 113% of their mean size.", "lowest_site_near_the_fault": {"height_ang": -2.65, "segregation_energy_eV": {"r2SCAN": 0.282, "PBEsol": 0.19, "RPBE": 0.217}}, "sites": [{"height_ang": 0.0, "segregation_energy_eV": {"r2SCAN": 0.541, "PBEsol": 0.162, "RPBE": 0.307}, "r2SCAN": {"without_the_guest": {"neighbours_ang": "6 N at 2.313", "bader_charge_e": 1.76}, "neighbours_ang": "3 N at 2.237, 3 N at 2.740", "move_off_the_site_ang": 0.47, "bader_charge_e": -0.04, "segregation_on_the_coarser_mesh_eV": 0.378}}, {"height_ang": -2.65, "segregation_energy_eV": {"r2SCAN": 0.282, "PBEsol": 0.19, "RPBE": 0.217}, "r2SCAN": {"without_the_guest": {"neighbours_ang": "3 N at 2.235, 3 N at 2.255", "bader_charge_e": 2.11}, "neighbours_ang": "2 N at 2.141, 1 N at 2.446, 1 N at 2.518, 1 Hf at 2.657", "move_off_the_site_ang": 0.59, "bader_charge_e": 0.02, "segregation_on_the_coarser_mesh_eV": 0.316}}, {"height_ang": -5.28, "segregation_energy_eV": {"r2SCAN": -0.176}, "r2SCAN": {"without_the_guest": {"neighbours_ang": "3 N at 2.259, 3 N at 2.279", "bader_charge_e": 2.0}, "neighbours_ang": "3 N at 2.204, 3 Hf at 2.753", "move_off_the_site_ang": 0.59, "bader_charge_e": 0.02, "segregation_on_the_coarser_mesh_eV": -0.266}}, {"height_ang": -7.87, "role": "the reference", "stands_at_eV": 0.0, "r2SCAN": {"without_the_guest": {"neighbours_ang": "3 N at 2.257, 3 N at 2.265", "bader_charge_e": 2.03}, "neighbours_ang": "2 N at 2.138, 1 N at 2.454, 1 N at 2.523, 1 Hf at 2.674", "move_off_the_site_ang": 0.57, "bader_charge_e": 0.02}}], "change_in_the_fault's_energy_for_each_percent_of_those_sites_mJ_per_m2": {"about": "It's an estimate for dilute guests spread at random, with no segregation. One part sums the energies on the 3 atomic planes of Hf nearest the fault, and is uncertain by about 9.5, from the reference alone. The other is from the fault's own stress, as each per cent changes the lattice by +0.054%, taken as alike along all axes.", "r2SCAN": 23.3, "its_parts": {"from_the_sites": 20.0, "from_the_lattice": 3.3}}, "relaxation_volume_at_the_reference_from_the_cell's_pressure_r2SCAN_ang3": 3.8, "clean_fault_r2SCAN": {"energy_mJ_per_m2": -98.4, "expansion_along_the_normal_ang": 0.09, "volume_for_each_site_ang3": 11.64}, "perfect_crystal_r2SCAN": {"space_group": "Fm-3m (225)", "unstrained_cell_to_which_the_indices_refer": {"a_ang": 4.526, "b_ang": 4.526, "c_ang": 4.526, "alpha": 90.0, "beta": 90.0, "gamma": 90.0}, "bulk_modulus_at_fixed_shape_and_sites_GPa": 282}, "structures_r2SCAN": {"about": "The atoms are those nearest the guest, in Å from it, with z along the fault's normal.", "cell_ang": [[9.6, 0.0, 0.0], [-4.8, 8.314, 0.0], [0.0, 0.0, 36.737]], "at_a_height_of_0.0_ang": ["Pd 0.000 0.000 0.000", "N -1.752 -1.012 -0.955", "N 0.000 2.023 -0.955", "N 1.752 -1.012 -0.955", "N -1.685 -0.973 1.930", "N 1.685 -0.973 1.930", "N 0.000 1.945 1.930", "Hf 1.591 0.918 -2.147", "Hf 0.000 -1.837 -2.147", "Hf -1.591 0.918 -2.147", "Hf 1.562 2.787 0.490", "Hf 3.195 -0.042 0.490", "Hf -3.195 -0.041 0.490", "Hf -1.562 2.787 0.489", "Hf -1.633 -2.746 0.490", "Hf 1.633 -2.746 0.490", "N 0.000 0.000 -3.456", "Hf 1.566 0.904 3.080", "Hf 0.000 -1.809 3.080", "Hf -1.566 0.904 3.080", "N 3.175 1.833 -0.897", "N 0.000 -3.666 -0.897", "N -3.175 1.833 -0.897", "N 3.179 1.835 1.858", "N -3.179 1.835 1.858", "N 0.000 -3.671 1.858"], "at_the_reference": ["Pd 0.000 0.000 0.000", "N -0.293 1.911 -0.912", "N 1.509 -1.210 -0.912", "N -1.986 -1.147 -0.872", "N 1.423 0.822 1.915", "Hf 1.367 0.790 -2.158", "N -0.270 -2.078 1.873", "N -1.935 0.805 1.873", "Hf -0.260 -1.977 -2.101", "Hf -1.842 0.763 -2.101", "Hf 1.322 2.580 0.505", "Hf 2.895 -0.145 0.505", "Hf 1.307 -2.877 0.513", "Hf -1.838 2.570 0.513", "N -0.247 -0.142 -3.423", "Hf -1.826 -2.868 0.505", "Hf -3.397 -0.147 0.505", "Hf -0.268 1.663 3.044", "Hf 1.307 -1.064 3.044", "N 2.947 1.702 -0.822", "Hf -1.830 -1.056 3.043", "N -0.251 -3.842 -0.819", "N -3.453 1.704 -0.819", "N 2.950 -1.997 1.783", "N -0.255 3.553 1.783"]}, "notes_on_the_results": {"doubts": ["The two farthest sites differ by 0.176 eV, or 33% of the largest energy near the fault, so the reference is that uncertain.", "The guest lies 0.57 Å off its site at the reference, and not every direction was tried at each site. "]}, "run_times": ["r²SCAN relaxation of the perfect crystal, in the DFT code (2 atoms): 21 s on 8 vCPUs (AMD EPYC).", "a search of a boundary's structures on the learned potential PET-MAD (28 atoms): 53 s on 16 vCPUs (AMD EPYC).", "r²SCAN relaxation of a fault, with single points of it and of the perfect crystal, in the DFT code (28 atoms): 845 s on 16 vCPUs (AMD EPYC).", "a search of a guest's sites and forms on the learned potential PET-MAD (252 atoms): 113 s on 16 vCPUs (AMD EPYC).", "r²SCAN runs of the wide cell without a guest, in the DFT code, 2 runs (252 atoms): 394 to 1,404 s each on 16 vCPUs (AMD EPYC, Intel Xeon).", "r²SCAN relaxation and single point of a guest at one site, in the DFT code, 8 runs (252 atoms): 94 to 205 s each on one H100.", "r²SCAN relaxation and single point of a guest at one site, in the DFT code, 4 runs (252 atoms): 2,870 to 3,497 s each on 32 vCPUs (AMD EPYC).", "PBEsol search for the perfect crystal's volume, in the DFT code (2 atoms): 9 s on 8 vCPUs (AMD EPYC).", "PBEsol single points on r²SCAN's structures, in the DFT code, 3 runs (252 atoms): 82 to 83 s each on one H100.", "RPBE search for the perfect crystal's volume, in the DFT code (2 atoms): 13 s on 8 vCPUs (AMD EPYC).", "RPBE single points on r²SCAN's structures, in the DFT code, 3 runs (252 atoms): 85 s each on one H100."]}